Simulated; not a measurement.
{"material": "R-3 CaPdF₆(01-12) on Pnnm RuAs₂(010)", "family": "junctions of semiconductors and insulators", "design": {"substrate": "RuAs2", "film": "CaPdF6", "fit": 1}, "method": "One abrupt interface between two stoichiometric slabs in vacuum, at 0 K, with the film strained to the substrate. Indices are on the axes of each space group's standard setting. Each crystal was relaxed beforehand in r²SCAN+rVV10 in VASP. The learned potential PET-MAD ranked its faces and endings, and with D3 chose the arrangement, and but for magnetic metals and some other magnets set the film's thinning and inner displacements and each slab's far face, which DFT holds as they are. r²SCAN+rVV10 in our DFT code (PAW, 480 eV, dipole correction) relaxed up to 6 Å on each side of the interface, and the same atoms of each slab alone, for up to three pairs of endings. The values are those of the pair with the highest work of separation less the cost of its two cuts, which is the potential's less what the bare slabs gain in DFT. Band edges are those of the unstrained bulk crystals in HSE06, plus any spin–orbit shift from r²SCAN in VASP, lined up by the atoms' potentials in each slab's middle, and followed to the interface along any field there.", "check_against_measurements": {"summary": "The valence offsets were compared with published measurements on 103 pairs, whatever face was measured, and the conduction offsets on 40, many of them derived from measured gaps. They were 0.91 and 0.93 eV off (root mean square). Half of the valence offsets were within 0.38 eV, but 19 missed by over 1 eV, and the worst by 3.9 eV. Sorted afterwards, those with a face that is said to be made neutral by a partly filled plane, or with a warning of a field, did no better than predicting no change, and those with a gap of over 6 eV were about 1.2 eV off. The work and the dipole are unchecked. About a fifth of the library was added after this comparison: most of its magnets, ordered alloys and semimetals, every crystal of over 24 atoms, and those with Pr, Nd or a noble gas.", "properties": {"valence offset": {"bar": "missed, with a mean error in a change of 0.92 eV, against a bar of 0.35 and 1.76 for predicting no change", "least_change_taken_as_resolved": "0.95 eV"}, "conduction offset": {"bar": "missed, with a mean error in a change of 0.70 eV, against a bar of 0.35 and 1.42 for predicting no change", "least_change_taken_as_resolved": "0.95 eV"}}}, "known_limit": "Our DFT code often warns that a k-mesh, which is shifted off Γ, lacks the crystal's symmetry. For 107 bulk crystals with that warning, the HSE06 gaps were within 0.1 eV of VASP's. Its effect on the slabs is untested.", "warnings": ["Nothing tests how far the two crystals would react in time, or whether this interface could be grown. Other faces, endings or oxygen contents can give very different values."], "caution": "Some of these results are doubtful; see the notes after them.", "substrate": {"formula": "RuAs2", "space_group": "Pnnm", "lattice_lengths_A": [5.427, 6.193, 2.992], "face": "(010)", "cells_in_the_ending": 1, "outer_planes_before_relaxing": "As, Ru at 0.8 Å, As at 1.7 Å", "on_the_relaxed_bare_face": "each element's outermost atom lies at a depth of 0.0 Å for As and 1.0 Å for Ru", "hse06_gap_eV": 1.0, "r2scan_rvv10_gap_without_spin_orbit_coupling_eV": 0.62, "spin_orbit_coupling_included": true, "bare_ionisation_energy_eV": 5.89, "bare_electron_affinity_eV": 4.89}, "film": {"formula": "CaPdF6", "space_group": "R-3", "lattice_lengths_A": [5.058, 5.058, 14.7], "face": "(01-12)", "cells_in_the_ending": 1, "outer_planes_before_relaxing": "F, F₂ at 1.0 Å, CaPd at 1.7 Å, F₂ at 2.3 Å", "on_the_relaxed_bare_face": "each element's outermost atom lies at a depth of 0.0 Å for F, 1.3 Å for Pd and 1.4 Å for Ca", "note": "The lattice lengths are the unstrained crystal's, and the bare levels the strained film's.", "hse06_gap_eV": 4.43, "r2scan_rvv10_gap_without_spin_orbit_coupling_eV": 2.65, "spin_orbit_coupling_included": true, "bare_ionisation_energy_eV": 10.37, "bare_electron_affinity_eV": 5.93}, "fit": "3 cells of CaPdF₆(01-12) on 5 of RuAs₂(010), with [01-1-1] along [100], in 81.2 Å² and 240 atoms; the film is strained by −1.4% and −4.9% in the plane and +1.5% along its normal", "values": {"valence_offset_eV": -3.39, "conduction_offset_eV": 0.05, "work_of_separation_J_per_m2": 1.19, "shortest_distance_across_A": 1.76, "interface_dipole_eV": 1.09, "alignment": "between types I and II, as the two conduction edges are nearly level"}, "standard_errors": {}, "definitions": {"valence_offset_eV": "The film's valence edge less the substrate's.", "conduction_offset_eV": "The film's conduction edge less the substrate's.", "work_of_separation_J_per_m2": "The energy to part the interface into two relaxed slabs, with the film still strained.", "shortest_distance_across_A": "The shortest distance between an atom of the substrate and one of the film.", "interface_dipole_eV": "How far joining raises the film's levels against the substrate's, from where a common vacuum level puts them."}, "search": ["the learned potential PET-MAD, with D3's dispersion, relaxed 32 placings, and has a work of separation of 1.51 J/m² for this one", "RuAs₂ ends, before relaxing and in one cell of its face, in As, Ru at 0.8 Å, As at 1.7 Å", "CaPdF₆ ends, before relaxing and in one cell of its face, in F, F₂ at 1.0 Å, CaPd at 1.7 Å, F₂ at 2.3 Å"], "other_endings": [], "bonding": "shortest distance across 1.76 Å (F–As, the film's atom first); contacts within 1.17 times their covalent radii and 0.7 Å of both atoms' shortest: F–As 2.5 per nm² at 1.76–1.77 Å, F–Ru 6.2 per nm² at 2.12–2.21 Å, Ca–As 1.2 per nm² at 3.43 Å", "structure": {"cell_A": [[0.0, 5.427, 0.0], [-14.958, 0.0, 0.0], [0.0, 0.0, 57.6]], "symbols": "As Ru As As Ru As As Ru As As Ru As As Ru As As Ru As As Ru As As Ru As As Ru As As Ru As As Ru As As Ru As As Ru As As Ru As As Ru As As Ru As As Ru As As Ru As As Ru As As Ru As As Ru As As Ru As As Ru As As Ru As As Ru As As Ru As As Ru As As Ru As As Ru As As Ru As As Ru As As Ru As As Ru As As Ru As As Ru As As Ru As As Ru As As Ru As As Ru As As Ru As F F F Ca Pd F F F F F F Ca Pd F F F F F F Ca Pd F F F F F F Ca Pd F F F F F F Ca Pd F F F F F F Ca Pd F F F F F F Ca Pd F F F F F F Ca Pd F F F F F F Ca Pd F F F F F F Ca Pd F F F F F F Ca Pd F F F F F F Ca Pd F F F F F F Ca Pd F F F F F F Ca Pd F F F F F F Ca Pd F F F", "substrate_atoms": 120, "positions_from_the_learned_potential_A": [[-11.96, 4.52, 6.97], [-10.47, 2.79, 7.91], [-11.96, 0.96, 8.62], [-10.46, 3.65, 10.09], [-11.96, 0.01, 10.9], [-10.46, 1.77, 11.73], [-11.97, 4.5, 13.16], [-10.47, 2.71, 13.99], [-11.97, 0.93, 14.82], [-10.47, 3.64, 16.26], [-11.97, 0.0, 17.09], [-10.47, 1.79, 17.91], [-11.97, 4.5, 19.36], [-10.47, 2.71, 20.18], [-11.97, 0.93, 21.01], [-10.47, 3.64, 22.45], [-11.97, 0.0, 23.28], [-10.47, 1.79, 24.11], [-11.97, 4.51, 25.55], [-10.48, 2.72, 26.36], [-11.97, 0.93, 27.22], [-10.51, 3.61, 28.66], [-11.97, 0.03, 29.43], [-10.54, 1.81, 30.36], [-8.97, 4.52, 6.97], [-7.48, 2.79, 7.91], [-8.97, 0.96, 8.62], [-7.47, 3.65, 10.09], [-8.97, 0.01, 10.9], [-7.47, 1.77, 11.73], [-8.98, 4.5, 13.16], [-7.48, 2.71, 13.99], [-8.98, 0.93, 14.82], [-7.48, 3.64, 16.26], [-8.98, 0.0, 17.09], [-7.48, 1.79, 17.91], [-8.98, 4.5, 19.36], [-7.48, 2.71, 20.18], [-8.98, 0.93, 21.01], [-7.48, 3.64, 22.45], [-8.98, 0.0, 23.28], [-7.48, 1.79, 24.11], [-8.99, 4.5, 25.54], [-7.49, 2.72, 26.36], [-9.02, 0.92, 27.2], [-7.51, 3.76, 28.55], [-9.02, 0.04, 29.43], [-7.5, 1.78, 29.95], [-5.98, 4.52, 6.97], [-4.49, 2.79, 7.91], [-5.98, 0.96, 8.62], [-4.48, 3.65, 10.09], [-5.98, 0.01, 10.9], [-4.48, 1.77, 11.73], [-5.98, 4.5, 13.16], [-4.49, 2.71, 13.99], [-5.98, 0.93, 14.82], [-4.49, 3.64, 16.26], [-5.98, 0.0, 17.09], [-4.49, 1.79, 17.91], [-5.98, 4.5, 19.36], [-4.49, 2.71, 20.18], [-5.98, 0.93, 21.01], [-4.49, 3.64, 22.45], [-5.98, 0.0, 23.28], [-4.49, 1.79, 24.11], [-5.99, 4.5, 25.54], [-4.49, 2.73, 26.35], [-5.97, 0.93, 27.19], [-4.49, 3.61, 28.65], [-5.95, 0.04, 29.39], [-4.49, 1.81, 30.37], [-2.99, 4.52, 6.97], [-1.5, 2.79, 7.91], [-2.98, 0.96, 8.62], [-1.49, 3.65, 10.09], [-2.99, 0.01, 10.9], [-1.49, 1.77, 11.73], [-2.99, 4.5, 13.16], [-1.5, 2.71, 13.99], [-2.99, 0.93, 14.82], [-1.5, 3.64, 16.26], [-2.99, 0.0, 17.09], [-1.5, 1.79, 17.91], [-2.99, 4.5, 19.36], [-1.5, 2.71, 20.18], [-2.99, 0.93, 21.01], [-1.5, 3.64, 22.45], [-2.99, 0.0, 23.28], [-1.5, 1.79, 24.11], [-2.99, 4.5, 25.54], [-1.49, 2.72, 26.36], [-3.01, 0.93, 27.19], [-1.49, 3.75, 28.56], [-3.03, 0.04, 29.4], [-1.49, 1.79, 29.99], [-14.96, 4.52, 6.97], [-13.46, 2.79, 7.91], [-14.95, 0.96, 8.62], [-13.46, 3.65, 10.09], [-14.95, 0.01, 10.9], [-13.46, 1.77, 11.73], [0.0, 4.5, 13.16], [-13.46, 2.71, 13.99], [0.0, 0.93, 14.82], [-13.46, 3.64, 16.26], [0.0, 0.0, 17.09], [-13.46, 1.79, 17.91], [0.0, 4.5, 19.36], [-13.46, 2.71, 20.18], [0.0, 0.93, 21.01], [-13.46, 3.64, 22.45], [0.0, 0.0, 23.28], [-13.46, 1.79, 24.11], [-14.95, 4.51, 25.54], [-13.46, 2.72, 26.36], [-14.92, 0.93, 27.21], [-13.44, 3.63, 28.66], [-14.94, 0.04, 29.43], [-13.4, 1.79, 30.35], [-3.34, 2.37, 50.63], [-0.87, 2.75, 49.76], [-1.82, 0.23, 49.77], [-14.94, 4.58, 48.94], [-2.43, 1.91, 49.05], [-3.01, 3.59, 48.34], [-3.99, 1.06, 48.38], [-1.54, 1.47, 47.38], [-0.59, 4.26, 46.84], [-3.12, 4.77, 45.88], [-4.09, 2.25, 45.83], [-2.19, 1.23, 45.18], [-14.65, 3.94, 45.18], [-0.32, 0.19, 44.53], [-1.27, 3.12, 44.48], [-3.87, 3.62, 43.48], [-3.01, 0.97, 43.06], [-0.62, 1.47, 42.06], [-1.57, 4.4, 42.01], [-14.66, 3.36, 41.36], [-2.19, 0.65, 41.36], [-2.81, 2.33, 40.71], [-3.76, 5.26, 40.66], [-1.37, 0.33, 39.66], [-0.51, 3.1, 39.24], [-3.11, 3.6, 38.24], [-4.06, 1.1, 38.19], [-2.14, 0.09, 37.65], [-14.64, 2.78, 37.54], [-0.32, 4.45, 36.82], [-1.2, 1.92, 36.69], [-3.78, 2.37, 35.93], [-3.24, 0.07, 33.8], [-0.6, 0.09, 34.13], [-2.37, 2.71, 33.82], [-0.22, 2.29, 34.09], [-1.76, 5.04, 32.65], [-1.26, 2.27, 31.66], [-3.05, 4.49, 31.24], [-0.21, 4.68, 31.37], [-8.32, 2.37, 50.63], [-5.86, 2.75, 49.76], [-6.81, 0.23, 49.77], [-4.96, 4.58, 48.94], [-7.42, 1.91, 49.05], [-8.0, 3.59, 48.34], [-8.98, 1.06, 48.38], [-6.52, 1.47, 47.38], [-5.58, 4.26, 46.84], [-8.1, 4.77, 45.88], [-9.07, 2.25, 45.83], [-7.18, 1.23, 45.18], [-4.68, 3.94, 45.18], [-5.31, 0.19, 44.53], [-6.25, 3.12, 44.48], [-8.85, 3.62, 43.48], [-7.99, 0.97, 43.06], [-5.61, 1.47, 42.06], [-6.56, 4.4, 42.01], [-4.68, 3.36, 41.36], [-7.18, 0.65, 41.36], [-7.8, 2.33, 40.71], [-8.75, 5.26, 40.66], [-6.36, 0.33, 39.66], [-5.5, 3.1, 39.24], [-8.1, 3.6, 38.24], [-9.05, 1.1, 38.19], [-7.15, 0.07, 37.65], [-4.68, 2.78, 37.56], [-5.29, 4.46, 36.84], [-6.22, 1.92, 36.8], [-8.75, 2.42, 35.92], [-8.42, 0.13, 34.08], [-5.74, 0.03, 33.76], [-6.68, 2.67, 33.88], [-4.54, 1.99, 33.9], [-7.24, 5.04, 32.63], [-7.67, 2.31, 31.63], [-8.83, 4.7, 31.4], [-5.95, 4.49, 31.23], [-13.31, 2.37, 50.63], [-10.84, 2.75, 49.76], [-11.8, 0.23, 49.77], [-9.95, 4.58, 48.94], [-12.4, 1.91, 49.05], [-12.98, 3.59, 48.34], [-13.97, 1.06, 48.38], [-11.51, 1.47, 47.38], [-10.56, 4.26, 46.84], [-13.09, 4.77, 45.88], [-14.06, 2.25, 45.83], [-12.16, 1.23, 45.18], [-9.67, 3.94, 45.18], [-10.29, 0.19, 44.53], [-11.24, 3.12, 44.48], [-13.84, 3.62, 43.48], [-12.98, 0.97, 43.06], [-10.59, 1.47, 42.06], [-11.54, 4.4, 42.01], [-9.67, 3.36, 41.36], [-12.16, 0.65, 41.36], [-12.78, 2.33, 40.71], [-13.73, 5.26, 40.66], [-11.34, 0.33, 39.66], [-10.49, 3.1, 39.24], [-13.08, 3.6, 38.24], [-14.03, 1.1, 38.19], [-12.12, 0.08, 37.51], [-9.66, 2.79, 37.56], [-10.21, 4.49, 36.86], [-11.24, 1.99, 36.82], [-13.78, 2.44, 35.87], [-12.35, 0.03, 35.09], [-10.77, 0.97, 32.99], [-10.75, 3.71, 33.64], [-8.9, 2.33, 33.76], [-12.12, 5.02, 33.24], [-13.41, 0.97, 32.75], [-13.48, 3.66, 33.36], [-11.92, 4.51, 31.32]], "relaxed_positions_A": [[-11.96, 4.52, 6.97], [-10.47, 2.79, 7.91], [-11.96, 0.96, 8.62], [-10.46, 3.65, 10.09], [-11.96, 0.01, 10.9], [-10.46, 1.77, 11.73], [-11.97, 4.5, 13.16], [-10.47, 2.71, 13.99], [-11.97, 0.93, 14.82], [-10.47, 3.64, 16.26], [-11.97, 0.0, 17.09], [-10.47, 1.79, 17.91], [-11.97, 4.5, 19.36], [-10.47, 2.71, 20.18], [-11.97, 0.93, 21.01], [-10.47, 3.64, 22.45], [-11.97, 0.0, 23.28], [-10.47, 1.79, 24.11], [-11.97, 4.51, 25.56], [-10.48, 2.72, 26.37], [-11.97, 0.94, 27.24], [-10.5, 3.62, 28.68], [-11.97, 0.08, 29.42], [-10.5, 1.83, 30.4], [-8.97, 4.52, 6.97], [-7.48, 2.79, 7.91], [-8.97, 0.96, 8.62], [-7.47, 3.65, 10.09], [-8.97, 0.01, 10.9], [-7.47, 1.77, 11.73], [-8.98, 4.5, 13.16], [-7.48, 2.71, 13.99], [-8.98, 0.93, 14.82], [-7.48, 3.64, 16.26], [-8.98, 0.0, 17.09], [-7.48, 1.79, 17.91], [-8.98, 4.5, 19.36], [-7.48, 2.71, 20.18], [-8.98, 0.93, 21.01], [-7.48, 3.64, 22.45], [-8.98, 0.0, 23.28], [-7.48, 1.79, 24.11], [-8.99, 4.5, 25.54], [-7.49, 2.71, 26.37], [-9.02, 0.92, 27.2], [-7.5, 3.77, 28.55], [-8.99, 0.06, 29.41], [-7.5, 1.8, 29.93], [-5.98, 4.52, 6.97], [-4.49, 2.79, 7.91], [-5.98, 0.96, 8.62], [-4.48, 3.65, 10.09], [-5.98, 0.01, 10.9], [-4.48, 1.77, 11.73], [-5.98, 4.5, 13.16], [-4.49, 2.71, 13.99], [-5.98, 0.93, 14.82], [-4.49, 3.64, 16.26], [-5.98, 0.0, 17.09], [-4.49, 1.79, 17.91], [-5.98, 4.5, 19.36], [-4.49, 2.71, 20.18], [-5.98, 0.93, 21.01], [-4.49, 3.64, 22.45], [-5.98, 0.0, 23.28], [-4.49, 1.79, 24.11], [-5.98, 4.5, 25.54], [-4.49, 2.72, 26.36], [-5.96, 0.93, 27.18], [-4.49, 3.61, 28.65], [-5.95, 0.05, 29.39], [-4.49, 1.8, 30.41], [-2.99, 4.52, 6.97], [-1.5, 2.79, 7.91], [-2.98, 0.96, 8.62], [-1.49, 3.65, 10.09], [-2.99, 0.01, 10.9], [-1.49, 1.77, 11.73], [-2.99, 4.5, 13.16], [-1.5, 2.71, 13.99], [-2.99, 0.93, 14.82], [-1.5, 3.64, 16.26], [-2.99, 0.0, 17.09], [-1.5, 1.79, 17.91], [-2.99, 4.5, 19.36], [-1.5, 2.71, 20.18], [-2.99, 0.93, 21.01], [-1.5, 3.64, 22.45], [-2.99, 0.0, 23.28], [-1.5, 1.79, 24.11], [-2.99, 4.5, 25.54], [-1.49, 2.71, 26.38], [-3.01, 0.93, 27.19], [-1.48, 3.76, 28.56], [-3.03, 0.05, 29.39], [-1.48, 1.8, 29.96], [-14.96, 4.52, 6.97], [-13.46, 2.79, 7.91], [-14.95, 0.96, 8.62], [-13.46, 3.65, 10.09], [-14.95, 0.01, 10.9], [-13.46, 1.77, 11.73], [0.0, 4.5, 13.16], [-13.46, 2.71, 13.99], [0.0, 0.93, 14.82], [-13.46, 3.64, 16.26], [0.0, 0.0, 17.09], [-13.46, 1.79, 17.91], [0.0, 4.5, 19.36], [-13.46, 2.71, 20.18], [0.0, 0.93, 21.01], [-13.46, 3.64, 22.45], [0.0, 0.0, 23.28], [-13.46, 1.79, 24.11], [-14.94, 4.5, 25.54], [-13.46, 2.73, 26.37], [-14.92, 0.93, 27.2], [-13.44, 3.63, 28.67], [-14.95, 0.06, 29.4], [-13.44, 1.83, 30.39], [-3.35, 2.36, 50.6], [-0.89, 2.74, 49.72], [-1.84, 0.23, 49.73], [-14.95, 4.58, 48.9], [-2.45, 1.91, 49.01], [-3.03, 3.58, 48.3], [-4.01, 1.05, 48.34], [-1.55, 1.46, 47.34], [-0.61, 4.26, 46.8], [-3.13, 4.76, 45.84], [-4.1, 2.25, 45.79], [-2.21, 1.22, 45.14], [-14.67, 3.94, 45.14], [-0.33, 0.19, 44.49], [-1.28, 3.12, 44.44], [-3.88, 3.62, 43.44], [-3.02, 0.96, 43.02], [-0.63, 1.46, 42.02], [-1.58, 4.39, 41.97], [-14.67, 3.36, 41.32], [-2.2, 0.64, 41.32], [-2.83, 2.32, 40.67], [-3.78, 5.25, 40.62], [-1.39, 0.32, 39.62], [-0.53, 3.09, 39.2], [-3.13, 3.6, 38.2], [-4.08, 1.1, 38.15], [-2.18, 0.07, 37.52], [-14.67, 2.77, 37.5], [-0.33, 4.45, 36.82], [-1.26, 1.92, 36.7], [-3.8, 2.39, 35.9], [-3.23, -0.02, 33.95], [-0.6, 0.03, 34.22], [-2.35, 2.6, 33.87], [-0.19, 2.21, 33.94], [-1.77, 5.02, 32.72], [-1.3, 2.28, 31.64], [-3.07, 4.53, 31.29], [-0.23, 4.72, 31.42], [-8.34, 2.36, 50.6], [-5.87, 2.74, 49.72], [-6.82, 0.23, 49.73], [-4.98, 4.58, 48.9], [-7.43, 1.91, 49.01], [-8.01, 3.58, 48.3], [-9.0, 1.05, 48.34], [-6.54, 1.46, 47.34], [-5.59, 4.26, 46.8], [-8.12, 4.76, 45.84], [-9.09, 2.25, 45.79], [-7.19, 1.22, 45.14], [-4.7, 3.94, 45.14], [-5.32, 0.19, 44.49], [-6.27, 3.12, 44.44], [-8.87, 3.62, 43.44], [-8.01, 0.96, 43.02], [-5.62, 1.46, 42.02], [-6.57, 4.39, 41.97], [-4.7, 3.36, 41.32], [-7.19, 0.64, 41.32], [-7.81, 2.32, 40.67], [-8.76, 5.25, 40.62], [-6.37, 0.32, 39.62], [-5.52, 3.09, 39.2], [-8.11, 3.6, 38.2], [-9.06, 1.1, 38.15], [-7.2, 0.06, 37.47], [-4.7, 2.77, 37.52], [-5.3, 4.46, 36.83], [-6.25, 1.92, 36.8], [-8.75, 2.43, 35.9], [-8.38, 0.1, 34.23], [-5.73, -0.04, 33.88], [-6.66, 2.58, 33.94], [-4.53, 1.9, 33.83], [-7.23, 5.04, 32.71], [-7.63, 2.32, 31.62], [-8.82, 4.75, 31.47], [-5.95, 4.52, 31.28], [-13.33, 2.36, 50.6], [-10.86, 2.74, 49.72], [-11.81, 0.23, 49.73], [-9.97, 4.58, 48.9], [-12.42, 1.91, 49.01], [-13.0, 3.58, 48.3], [-13.98, 1.05, 48.34], [-11.52, 1.46, 47.34], [-10.58, 4.26, 46.8], [-13.1, 4.76, 45.84], [-14.07, 2.25, 45.79], [-12.18, 1.22, 45.14], [-9.68, 3.94, 45.14], [-10.31, 0.19, 44.49], [-11.25, 3.12, 44.44], [-13.85, 3.62, 43.44], [-13.0, 0.96, 43.02], [-10.61, 1.46, 42.02], [-11.56, 4.39, 41.97], [-9.69, 3.36, 41.32], [-12.18, 0.64, 41.32], [-12.8, 2.32, 40.67], [-13.75, 5.25, 40.62], [-11.36, 0.32, 39.62], [-10.5, 3.09, 39.2], [-13.1, 3.6, 38.2], [-14.05, 1.1, 38.15], [-12.17, 0.06, 37.42], [-9.67, 2.78, 37.52], [-10.21, 4.49, 36.86], [-11.24, 1.98, 36.8], [-13.83, 2.41, 35.83], [-12.39, -0.17, 35.19], [-10.77, 0.91, 33.25], [-10.72, 3.64, 33.71], [-8.87, 2.26, 33.7], [-12.09, 4.94, 33.32], [-13.39, 0.86, 32.92], [-13.44, 3.58, 33.34], [-11.85, 4.56, 31.42]], "largest_force_eV_per_A": 0.074}, "notes_on_the_results": {"warnings": ["The slab of CaPdF₆ carries a field, by which its levels are put 0.19 eV lower at the interface than in its middle. The values are less sure for that.", "In the slab of CaPdF₆, the elements' potentials have shifted from the bulk's by amounts that differ by 0.32 eV, and their mean places its edges.", "The joined cell has rearranged, moving an atom of F in CaPdF₆ by 2.4 Å, and another search could end elsewhere.", "The crystals have begun to react or mix, and the values include that. These atoms have lost at least half of their shortest bonds to their own crystal, and are bonded to the other: 2 F of CaPdF₆ (from Pd to As).", "Alone, the slab of CaPdF₆ has rearranged, moving an atom of F by 1.5 Å. Its bare levels are that slab's, and the work is measured against it."]}, "run_times": ["structure search with the learned potential PET-MAD and D3 (240 atoms): 613 s on 16 vCPUs (Intel Xeon).", "r²SCAN+rVV10 potentials and edges of a bulk crystal in our DFT code, 2 runs (6 to 8 atoms): 9 to 11 s each on 16 vCPUs (AMD EPYC, Intel Xeon).", "HSE06 band edges of a bulk crystal in our DFT code, 2 runs (6 to 8 atoms): 8 to 24 s each on 16 vCPUs (AMD EPYC).", "r²SCAN+rVV10 relaxation of a slab in our DFT code, 3 runs (120 to 240 atoms): 274 to 2,507 s each on 16 vCPUs (AMD EPYC, Intel Xeon).", "r²SCAN+rVV10 single point of a slab in our DFT code, 3 runs (120 to 240 atoms): 98 to 1,119 s each on 16 vCPUs (AMD EPYC, Intel Xeon)."]}